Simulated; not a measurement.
{"material": "Fm-3m MnS(100) on Fm-3m SrO(100)", "family": "junctions of semiconductors and insulators", "design": {"substrate": "SrO", "film": "MnS", "fit": 1}, "method": "One abrupt interface between two stoichiometric slabs in vacuum, at 0 K, with the film strained to the substrate. Indices are on the axes of each space group's standard setting. Each crystal was relaxed beforehand in r²SCAN+rVV10 in VASP. The learned potential PET-MAD ranked its faces and endings, and with D3 chose the arrangement, and but for magnetic metals and some other magnets set the film's thinning and inner displacements and each slab's far face, which DFT holds as they are. r²SCAN+rVV10 in our DFT code (PAW, 480 eV, dipole correction) relaxed up to 6 Å on each side of the interface, and the same atoms of each slab alone, for up to three pairs of endings. The values are those of the pair with the highest work of separation less the cost of its two cuts, which is the potential's less what the bare slabs gain in DFT. Band edges are those of the unstrained bulk crystals in HSE06, plus any spin–orbit shift from r²SCAN in VASP, lined up by the atoms' potentials in each slab's middle, and followed to the interface along any field there.", "check_against_measurements": {"summary": "The valence offsets were compared with published measurements on 103 pairs, whatever face was measured, and the conduction offsets on 40, many of them derived from measured gaps. They were 0.91 and 0.93 eV off (root mean square). Half of the valence offsets were within 0.38 eV, but 19 missed by over 1 eV, and the worst by 3.9 eV. Sorted afterwards, those with a face that is said to be made neutral by a partly filled plane, or with a warning of a field, did no better than predicting no change, and those with a gap of over 6 eV were about 1.2 eV off. The work and the dipole are unchecked. About a fifth of the library was added after this comparison: most of its magnets, ordered alloys and semimetals, every crystal of over 24 atoms, and those with Pr, Nd or a noble gas.", "properties": {"valence offset": {"bar": "missed, with a mean error in a change of 0.92 eV, against a bar of 0.35 and 1.76 for predicting no change", "least_change_taken_as_resolved": "0.95 eV"}, "conduction offset": {"bar": "missed, with a mean error in a change of 0.70 eV, against a bar of 0.35 and 1.42 for predicting no change", "least_change_taken_as_resolved": "0.95 eV"}}}, "known_limit": "Our DFT code often warns that a k-mesh, which is shifted off Γ, lacks the crystal's symmetry. For 107 bulk crystals with that warning, the HSE06 gaps were within 0.1 eV of VASP's. Its effect on the slabs is untested.", "warnings": ["HSE06 can miss a magnet's gap by over 1 eV. It makes those of iron(III)'s and chromium(III)'s oxides too wide, and those of manganese(II)'s compounds too narrow.", "Nothing tests how far the two crystals would react in time, or whether this interface could be grown. Other faces, endings or oxygen contents can give very different values."], "substrate": {"formula": "SrO", "space_group": "Fm-3m", "lattice_lengths_A": [5.149, 5.149, 5.149], "face": "(100)", "cells_in_the_ending": 1, "outer_planes_before_relaxing": "SrO, SrO at 2.6 Å", "on_the_relaxed_bare_face": "each element's outermost atom lies at a depth of 0.0 Å for Sr and 0.1 Å for O", "hse06_gap_eV": 4.77, "r2scan_rvv10_gap_without_spin_orbit_coupling_eV": 3.75, "spin_orbit_coupling_included": true, "bare_ionisation_energy_eV": 4.81, "bare_electron_affinity_eV": 0.04}, "film": {"formula": "MnS", "space_group": "Fm-3m", "lattice_lengths_A": [5.145, 5.145, 5.145], "face": "(100)", "cells_in_the_ending": 1, "outer_planes_before_relaxing": "Mn₂S₂, Mn₂S₂ at 2.6 Å", "on_the_relaxed_bare_face": "each element's outermost atom lies at a depth of 0.0 Å for S and 0.2 Å for Mn", "space_group_note": "The group is that without the spins. The cell was relaxed in a magnetic order of lower symmetry.", "note": "The lattice lengths are the unstrained crystal's, and the bare levels the strained film's.", "hse06_gap_eV": 2.82, "r2scan_rvv10_gap_without_spin_orbit_coupling_eV": 1.64, "spin_orbit_coupling_included": false, "bare_ionisation_energy_eV": 5.33, "bare_electron_affinity_eV": 2.51}, "fit": "1 cell of MnS(100) on 2 of SrO(100), with [011] along [011], in 26.5 Å² and 56 atoms; the film is strained by +0.3% and −0.1% in the plane and +0.2% along its normal", "values": {"valence_offset_eV": 2.52, "conduction_offset_eV": 0.56, "work_of_separation_J_per_m2": 1.11, "shortest_distance_across_A": 2.13, "interface_dipole_eV": 3.03, "alignment": "staggered (type II), with the lower conduction edge in SrO and the higher valence edge in MnS"}, "standard_errors": {}, "definitions": {"valence_offset_eV": "The film's valence edge less the substrate's.", "conduction_offset_eV": "The film's conduction edge less the substrate's.", "work_of_separation_J_per_m2": "The energy to part the interface into two relaxed slabs, with the film still strained.", "shortest_distance_across_A": "The shortest distance between an atom of the substrate and one of the film.", "interface_dipole_eV": "How far joining raises the film's levels against the substrate's, from where a common vacuum level puts them."}, "search": ["the learned potential PET-MAD, with D3's dispersion, relaxed 32 placings, and has a work of separation of 1.22 J/m² for this one", "SrO ends, before relaxing and in one cell of its face, in SrO, SrO at 2.6 Å", "MnS ends, before relaxing and in one cell of its face, in Mn₂S₂, Mn₂S₂ at 2.6 Å", "the potential has no spin, and was given Mg in place of Mn"], "other_endings": [], "bonding": "shortest distance across 2.13 Å (Mn–O, the film's atom first); contacts within 1.17 times their covalent radii and 0.7 Å of both atoms' shortest: Mn–O 3.8 per nm² at 2.13 Å, S–Sr 7.5 per nm² at 2.83–2.84 Å", "magnetism": ["bulk MnS is antiferromagnetic, with 4.3 µB on Mn, which came lowest from 3 collinear starts in VASP's r²SCAN before it was relaxed, by 76 meV for each magnetic atom; longer and non-collinear orders weren't tried, and the real crystal's may differ", "in our DFT code's spheres, which differ from VASP's, its magnetic atoms nearest the interface have 4.0 to 4.2 µB on Mn, against 4.3 µB on Mn at the bare face; inside the slab they have 4.3 µB on Mn", "MnS's cells are counted as magnetic ones, and its slab's moments needn't cancel", "with spins started as in the bulk, the joined cell has 0.0 µB, and its parts 0.0"], "moments_of_the_structures_atoms_bohr_magnetons": [-0.0, 0.0, -0.0, 0.0, -0.0, 0.0, 0.0, -0.0, -0.0, 0.0, 0.0, -0.0, -0.0, 0.02, -0.0, 0.0, -0.0, 0.0, -0.0, -0.0, -0.0, -0.0, 0.0, -0.0, -0.0, -0.0, 0.0, -0.06, 4.29, 0.03, -4.29, -0.03, 4.31, -0.01, -4.31, 0.01, 4.29, 0.0, -4.29, -0.0, 4.29, -0.0, -4.29, 0.0, 4.29, 0.0, -4.28, 0.0, 4.28, 0.01, -4.26, 0.01, 4.24, -0.02, -4.03, 0.02], "structure": {"cell_A": [[3.641, 0.0, 0.0], [0.0, 7.282, 0.0], [0.0, 0.0, 48.0]], "symbols": "Sr O Sr O Sr O Sr O Sr O Sr O Sr O Sr O Sr O Sr O Sr O Sr O Sr O Sr O Mn S Mn S Mn S Mn S Mn S Mn S Mn S Mn S Mn S Mn S Mn S Mn S Mn S Mn S", "substrate_atoms": 28, "positions_from_the_learned_potential_A": [[3.64, 0.0, 7.1], [1.82, 1.82, 7.17], [1.82, 1.82, 9.65], [3.64, 0.0, 9.65], [0.0, 0.0, 12.23], [1.82, 1.82, 12.23], [1.82, 1.82, 14.81], [0.0, 0.0, 14.81], [0.0, 0.0, 17.38], [1.82, 1.82, 17.38], [1.82, 1.82, 19.94], [0.0, 7.26, 19.94], [0.01, 0.05, 22.51], [1.82, 1.82, 22.43], [3.64, 3.64, 7.1], [1.82, 5.46, 7.17], [1.82, 5.46, 9.65], [3.64, 3.64, 9.65], [-0.0, 3.64, 12.23], [1.82, 5.46, 12.23], [1.82, 5.46, 14.81], [-0.0, 3.64, 14.81], [-0.0, 3.64, 17.38], [1.82, 5.46, 17.38], [1.82, 5.46, 19.97], [0.0, 3.67, 19.94], [3.64, 3.59, 22.51], [1.82, 5.46, 22.74], [1.83, 5.49, 40.71], [0.01, 3.66, 40.9], [1.83, 1.85, 40.71], [0.01, 0.02, 40.9], [0.01, 3.67, 38.28], [1.83, 1.84, 38.2], [0.01, 0.03, 38.28], [1.83, 5.49, 38.2], [1.83, 1.85, 35.63], [0.01, 0.03, 35.63], [1.83, 5.49, 35.63], [0.01, 3.67, 35.63], [0.01, 0.01, 33.05], [1.83, 5.48, 33.05], [0.01, 3.65, 33.05], [1.83, 1.83, 33.05], [1.83, 5.46, 30.47], [0.01, 3.64, 30.47], [1.83, 1.82, 30.47], [0.01, 7.28, 30.47], [0.01, 3.68, 27.9], [1.83, 1.82, 27.88], [0.01, 7.24, 27.9], [1.83, 5.46, 27.86], [1.83, 1.82, 25.34], [0.01, 0.0, 25.31], [1.83, 5.46, 24.87], [0.01, 3.64, 25.31]], "relaxed_positions_A": [[3.64, 0.0, 7.1], [1.82, 1.82, 7.17], [1.82, 1.82, 9.65], [3.64, 0.0, 9.65], [0.0, 0.0, 12.23], [1.82, 1.82, 12.23], [1.82, 1.82, 14.81], [0.0, 0.0, 14.81], [0.0, 0.0, 17.38], [1.82, 1.82, 17.38], [1.82, 1.82, 19.92], [0.0, 7.25, 19.94], [0.0, 0.06, 22.51], [1.82, 1.82, 22.36], [3.64, 3.64, 7.1], [1.82, 5.46, 7.17], [1.82, 5.46, 9.65], [3.64, 3.64, 9.65], [0.0, 3.64, 12.23], [1.82, 5.46, 12.23], [1.82, 5.46, 14.81], [0.0, 3.64, 14.81], [0.0, 3.64, 17.38], [1.82, 5.46, 17.38], [1.82, 5.46, 19.96], [0.0, 3.67, 19.94], [3.64, 3.58, 22.51], [1.82, 5.46, 22.72], [1.82, 5.51, 40.71], [0.01, 3.69, 40.89], [1.83, 1.87, 40.71], [0.01, 0.05, 40.89], [0.01, 3.69, 38.28], [1.83, 1.87, 38.19], [0.01, 0.05, 38.28], [1.83, 5.51, 38.19], [1.83, 1.87, 35.62], [0.01, 0.05, 35.62], [1.83, 5.51, 35.62], [0.01, 3.69, 35.62], [0.01, 0.04, 33.04], [1.83, 5.5, 33.04], [0.01, 3.68, 33.04], [1.83, 1.86, 33.04], [1.83, 5.48, 30.47], [0.01, 3.66, 30.47], [1.83, 1.84, 30.47], [0.01, 7.3, 30.47], [0.01, 3.69, 27.92], [1.83, 1.82, 27.9], [0.01, 7.22, 27.9], [1.83, 5.47, 27.87], [1.83, 1.81, 25.44], [0.01, 0.01, 25.34], [1.83, 5.45, 24.86], [0.01, 3.64, 25.35]], "largest_force_eV_per_A": 0.069}, "run_times": ["structure search with the learned potential PET-MAD and D3 (56 atoms): 98 s on 16 vCPUs (AMD EPYC).", "r²SCAN+rVV10 potentials and edges of a bulk crystal in our DFT code, 2 runs (2 to 4 atoms): 6 to 8 s each on 16 vCPUs (AMD EPYC, Intel Xeon).", "HSE06 band edges of a bulk crystal in our DFT code, 2 runs (2 to 4 atoms): 6 to 10 s each on 16 vCPUs (Intel Xeon).", "r²SCAN+rVV10 relaxation of a slab in our DFT code, 3 runs (28 to 56 atoms): 27 to 879 s each on 16 vCPUs (AMD EPYC, Intel Xeon).", "r²SCAN+rVV10 single point of a slab in our DFT code, 3 runs (28 to 56 atoms): 13 to 265 s each on 16 vCPUs (AMD EPYC, Intel Xeon)."]}